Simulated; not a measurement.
{"formula": "Lu15ScO24", "space_group": "C2", "property": "Bader charges", "method": {"name": "r²SCAN, with Bader's analysis of the density", "program": "our DFT code", "known_error": "In our tests on over 100 crystals, our DFT code's and VASP's mean charges of an element differed by 0.01 e in the median, and by about 0.3 e at most, in perchlorates, where our DFT code's match a calculation with all the electrons."}, "notes": ["A Bader charge is not an oxidation state: in a salt it's usually smaller, and in an alloy it also counts how the atoms share the space.", "Our own script averages the atoms' charges, and gives any maximum of the density on a bond between two like atoms of a non-metal or metalloid to those atoms.", "The remaining notes are on the crystal's structure and ground state.", "The gap in r²SCAN is typically 20 to 30% too narrow, by our tests."], "values": {"mean_charges_e": {"Lu": 2.18, "Sc": 2.1, "O": -1.45}, "mean_basin_volumes_Å3": {"Lu": 12.2, "Sc": 8.9, "O": 14.9}}, "structure": {"cell": {"a": 14.585, "b": 10.322, "c": 10.327, "beta": 134.9}, "sites": [["Lu", "2a", 0, -0.0006, 0], ["Lu", "2a", 0, 0.5, 0], ["Lu", "2b", 0, 0.0658, 0.5], ["Lu", "4c", 0.0004, 0.7814, 0.7491], ["Lu", "4c", 0.0014, 0.2846, 0.75], ["Lu", "4c", 0.2157, 0.5337, 0.4672], ["Lu", "4c", 0.2178, 0.0324, 0.9685], ["Lu", "4c", 0.2488, 0.2844, 0.7155], ["Lu", "4c", 0.249, 0.7815, 0.781], ["Sc", "2b", 0, 0.5666, 0.5], ["O", "4c", 0.0938, 0.4173, 0.4893], ["O", "4c", 0.0978, 0.1533, 0.9892], ["O", "4c", 0.0979, 0.6531, 0.2063], ["O", "4c", 0.0978, 0.9123, 0.706], ["O", "4c", 0.1269, 0.6364, 0.7748], ["O", "4c", 0.1298, 0.1429, 0.4767], ["O", "4c", 0.1302, 0.4245, 0.9788], ["O", "4c", 0.1303, 0.9246, 0.2834], ["O", "4c", 0.1376, 0.6837, 0.5202], ["O", "4c", 0.1416, 0.8794, 0.0211], ["O", "4c", 0.1427, 0.1847, 0.7629], ["O", "4c", 0.1426, 0.3797, 0.2645]], "relaxed_in": "r²SCAN", "starting_structure": "a guess, made by putting other elements into another crystal's structure, and relaxing or resizing it with learned potentials"}, "ground_state": {"method": "r²SCAN", "program": "our DFT code", "energy_above_hull_meV_per_atom": 4, "magnetic_order": "none"}, "run_times": {"this_property": ["Our DFT code, r²SCAN single point with Bader charges (40 atoms, 72 k-points): 68 s on 16 vCPUs (AMD EPYC)."]}}